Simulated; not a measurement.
{"series": "On bare bixbyite Y₂O₃(111), one Y atom takes 3 Cl and then one PEt₃ after another", "what_changes": "their number", "about": "These values are gathered from the members' own records, and the series may have further members that aren't given here. A pair of members is compared in the methods that have both. The methods disagree on it if two put it in opposite orders, each by more than any stated margin, and it's otherwise too close to tell if one is within that margin. Signs are counted likewise. A percentage is null where the mean size is within the margin. Agreement between methods doesn't show that they're right.", "quantities": [{"quantity": "the energy of the whole removal from this site, in eV", "methods_and_checks": ["A model of a step in thermal atomic layer etching. Materials and reagents are varied systematically, so this pair needn't be a known or workable etch. Each value is the energy of its equation's right side less the left, so a large positive one is a very unfavourable step. What isn't in square brackets is a gas. Each gas is the one written molecule, though some would condense or form dimers, as those of Al and Ga do strongly. Plane-wave PAW DFT, with no zero-point terms. Learned potentials proposed the structures, r²SCAN+rVV10 converged them, and any other method is a single point on those. RPBE has no dispersion term, so can put a state that dispersion binds, as it does a large adsorbed molecule, far too high. This sort of step hasn't been checked against measurements on surfaces. With two or more ligands on the atom, one search alone can miss a far lower form. "], "members": [{"member": "1", "note": "[surface] + 3 HCl + PEt₃ → [vacancy, 3 H] + YCl₃(PEt₃).", "r²SCAN+rVV10": -1.81, "HSE06-D3(BJ)": -1.85, "rev-vdW-DF2": -1.6, "RPBE": -1.81, "ωB97M-V": -1.63}, {"member": "2", "note": "[surface] + 3 HCl + 2 PEt₃ → [vacancy, 3 H] + YCl₃(PEt₃)₂.", "r²SCAN+rVV10": -2.98, "HSE06-D3(BJ)": -3.08, "rev-vdW-DF2": -2.66, "RPBE": -2.42, "ωB97M-V": -2.81}], "agreement": {"margin": 0.03, "all methods but RPBE": {"on_each_member's_sign": {"agree": 2, "disagree": 0}, "on_each_pair's_order": {"agree": 1, "disagree": 0}}, "all methods": {"on_each_member's_sign": {"agree": 2, "disagree": 0}, "on_each_pair's_order": {"agree": 1, "disagree": 0}}, "HSE06-D3(BJ) against r²SCAN+rVV10": {"on_each_member's_sign": {"agree": 2, "disagree": 0}, "on_each_pair's_order": {"agree": 1, "disagree": 0}, "mean_difference": -0.07, "mean_absolute_difference_as_percent_of_the_mean_size": 2.9, "mean_absolute_difference_in_changes_between_members_as_percent_of_their_mean_size": 5.1}, "rev-vdW-DF2 against r²SCAN+rVV10": {"on_each_member's_sign": {"agree": 2, "disagree": 0}, "on_each_pair's_order": {"agree": 1, "disagree": 0}, "mean_difference": 0.265, "mean_absolute_difference_as_percent_of_the_mean_size": 11.1, "mean_absolute_difference_in_changes_between_members_as_percent_of_their_mean_size": 9.4}, "ωB97M-V against r²SCAN+rVV10": {"on_each_member's_sign": {"agree": 2, "disagree": 0}, "on_each_pair's_order": {"agree": 1, "disagree": 0}, "mean_difference": 0.175, "mean_absolute_difference_as_percent_of_the_mean_size": 7.3, "mean_absolute_difference_in_changes_between_members_as_percent_of_their_mean_size": 0.9}, "RPBE against r²SCAN+rVV10": {"on_each_member's_sign": {"agree": 2, "disagree": 0}, "on_each_pair's_order": {"agree": 1, "disagree": 0}, "mean_difference": 0.28, "mean_absolute_difference_as_percent_of_the_mean_size": 11.7, "mean_absolute_difference_in_changes_between_members_as_percent_of_their_mean_size": 47.9}}}, {"quantity": "the energy of the whole removal from the bulk crystal, in eV", "methods_and_checks": ["A model of a step in thermal atomic layer etching. Materials and reagents are varied systematically, so this pair needn't be a known or workable etch. Each value is the energy of its equation's right side less the left, so a large positive one is a very unfavourable step. What isn't in square brackets is a gas. Each gas is the one written molecule, though some would condense or form dimers, as those of Al and Ga do strongly. Plane-wave PAW DFT, with no zero-point terms. Learned potentials proposed the structures, r²SCAN+rVV10 converged them, and any other method is a single point on those. RPBE has no dispersion term, so can put a state that dispersion binds, as it does a large adsorbed molecule, far too high. This sort of step hasn't been checked against measurements on surfaces. With two or more ligands on the atom, one search alone can miss a far lower form. "], "members": [{"member": "1", "note": "[Y's share of the crystal] + 3 HCl + PEt₃ → YCl₃(PEt₃) + 1.5 H₂O.", "r²SCAN+rVV10": -0.4, "HSE06-D3(BJ)": -0.45, "rev-vdW-DF2": -0.35, "RPBE": -0.93, "ωB97M-V": -0.25}, {"member": "2", "note": "[Y's share of the crystal] + 3 HCl + 2 PEt₃ → YCl₃(PEt₃)₂ + 1.5 H₂O.", "r²SCAN+rVV10": -1.57, "HSE06-D3(BJ)": -1.68, "rev-vdW-DF2": -1.41, "RPBE": -1.54, "ωB97M-V": -1.44}], "agreement": {"margin": 0.03, "all methods but RPBE": {"on_each_member's_sign": {"agree": 2, "disagree": 0}, "on_each_pair's_order": {"agree": 1, "disagree": 0}}, "all methods": {"on_each_member's_sign": {"agree": 2, "disagree": 0}, "on_each_pair's_order": {"agree": 1, "disagree": 0}}, "HSE06-D3(BJ) against r²SCAN+rVV10": {"on_each_member's_sign": {"agree": 2, "disagree": 0}, "on_each_pair's_order": {"agree": 1, "disagree": 0}, "mean_difference": -0.08, "mean_absolute_difference_as_percent_of_the_mean_size": 8.1, "mean_absolute_difference_in_changes_between_members_as_percent_of_their_mean_size": 5.1}, "rev-vdW-DF2 against r²SCAN+rVV10": {"on_each_member's_sign": {"agree": 2, "disagree": 0}, "on_each_pair's_order": {"agree": 1, "disagree": 0}, "mean_difference": 0.105, "mean_absolute_difference_as_percent_of_the_mean_size": 10.7, "mean_absolute_difference_in_changes_between_members_as_percent_of_their_mean_size": 9.4}, "ωB97M-V against r²SCAN+rVV10": {"on_each_member's_sign": {"agree": 2, "disagree": 0}, "on_each_pair's_order": {"agree": 1, "disagree": 0}, "mean_difference": 0.14, "mean_absolute_difference_as_percent_of_the_mean_size": 14.2, "mean_absolute_difference_in_changes_between_members_as_percent_of_their_mean_size": 1.7}, "RPBE against r²SCAN+rVV10": {"on_each_member's_sign": {"agree": 2, "disagree": 0}, "on_each_pair's_order": {"agree": 1, "disagree": 0}, "mean_difference": -0.25, "mean_absolute_difference_as_percent_of_the_mean_size": 28.4, "mean_absolute_difference_in_changes_between_members_as_percent_of_their_mean_size": 47.9}}}]}